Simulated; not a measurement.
{"formula": "CsS2AtO8", "space_group": "C2/m", "property": "effective masses", "method": {"name": "r²SCAN without spin–orbit coupling or phonons, as the bare bands' conductivity masses, averaged over each edge's carriers at 300 K", "program": "The DFT code and BoltzTraP2 26.3.1"}, "notes": ["A carrier's mass is the harmonic mean over directions.", "The distance to the next band is the least at one k-point, among the states within 0.1 eV of the edge.", "Spin–orbit coupling on its heavy atoms can change the masses markedly.", "Coordinates of k are in the reciprocal axes of the conventional cell.", "The remaining notes are on the crystal's structure and ground state.", "Nearly all the compounds of At from which the hull is built are copies of like elements' compounds, so a missing competing phase is likelier than usual.", "Spin–orbit coupling, left out unless a result names it, is strong in At. In our r²SCAN tests it raised four astatides' formation energies by 0.2 eV per At atom, lowered KAtF₄'s by as much, and narrowed the astatides' gaps by up to 0.9 eV.", "The gap in r²SCAN is typically 20 to 30% too narrow, by our tests."], "caution": "Some of these results are doubtful; see the notes after them.", "values": {"electron_mass_mₑ": 0.95, "electron_masses_by_direction_mₑ": {"along b": 0.35, "at 9° from the normal to the ab plane": 4.2, "at 9° from a": 15}, "electron_density_of_states_mass_mₑ": 2.2, "effective_density_of_conduction_states_at_300_K_per_cm3": 8e+19, "conduction_bottom_at": "zone-boundary point k = (0, 0, 0.5)", "distance_to_the_next_conduction_band_eV": 0.6, "hole_mass_mₑ": 8.0, "hole_masses_by_direction_mₑ": {"along b": 3.2, "at 6° from the normal to the ab plane": 25, "at 6° from a": 37}, "hole_density_of_states_mass_mₑ": 11, "effective_density_of_valence_states_at_300_K_per_cm3": 9.5e+20, "valence_top_at": "near k = (0, 0.58, 0)", "distance_to_the_next_valence_band_eV": 0.44}, "structure": {"cell": {"a": 10.021, "b": 5.338, "c": 9.313, "beta": 113.29}, "sites": [["Cs", "2a", 0, 0, 0], ["S", "4i", 0.4048, 0, 0.2595], ["At", "2c", 0, 0, 0.5], ["O", "4i", 0.2903, 0, 0.3161], ["O", "4i", 0.3622, 0, 0.0919], ["O", "8j", 0.0066, 0.2749, 0.3251]], "relaxed_in": "r²SCAN", "starting_structure": "a guess, made by putting other elements into another crystal's structure, with its cell estimated from like compounds, by learned potentials and a fit to DFT's volumes"}, "ground_state": {"method": "r²SCAN", "program": "dft", "energy_above_hull_meV_per_atom": 0, "magnetic_order": "none"}, "notes_on_the_results": {"on_the_method": {"known_error": "We have no test on bands as narrow as its holes', whose masses depend strongly on the functional, and whose real carriers often hop as small polarons, while in our tests the electrons' masses of 12 semiconductors were 8% off HSE06's."}}, "run_times": {"this_property": ["r²SCAN single point with band energies, 5 runs (12 atoms, 60 k-points): from 11 s (bands at 69 k-points) to 26 s (bands at 320 k-points) on 16 vCPUs, summing to 83 s.", "r²SCAN single point with band energies, 2 runs (12 atoms, 60 k-points): 11 s (bands at 21 k-points) and 14 s (bands at 1 k-point) on 4 vCPUs (Intel Xeon).", "BoltzTraP2, band interpolation and Boltzmann transport (12 atoms, 3 bands, 598 irreducible k-points): 23 s on 4 vCPUs (AMD EPYC).", "Together these used 25 vCPU-minutes."]}}